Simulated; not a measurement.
{"formula": "BaTa12S16", "space_group": "Cm", "property": "plasma frequency and Fermi velocity", "method": {"name": "r²SCAN", "program": "The DFT code and BoltzTraP2 26.3.1", "known_error": "In our tests on 28 metals, its plasma frequencies missed the measured ones by 13% in the median and were mostly too high, most of all in the magnets Fe and FeSn, at 1.7 and 2.6 times the measured."}, "notes": ["BoltzTraP2 interpolated the bands from 15594 irreducible k-points. The sums over the Fermi surface are at 300 K, without spin–orbit coupling. The plasma frequency is Drude's, unscreened. All electrons are taken to have one mean free path λ, which isn't calculated. Correlations that make electrons heavier are left out."], "caution": "Some of these results are doubtful; see the notes after them.", "structure": {"cell": {"a": 19.304, "b": 6.715, "c": 9.649, "beta": 120.01}, "sites": [["Ba", "2a", -0.0004, 0, -0.0009], ["Ta", "2a", 0.0539, 0, 0.4812], ["Ta", "2a", 0.1879, 0, 0.8902], ["Ta", "2a", 0.2593, 0, 0.6253], ["Ta", "2a", 0.5542, 0, 0.482], ["Ta", "2a", 0.6864, 0, 0.8903], ["Ta", "2a", 0.7579, 0, 0.6227], ["Ta", "4b", 0.2438, 0.2548, 0.3788], ["Ta", "4b", 0.3098, 0.2453, 0.1064], ["Ta", "4b", 0.446, 0.2499, 0.5105], ["S", "2a", 0.0301, 0, 0.7097], ["S", "2a", 0.1452, 0, 0.3487], ["S", "2a", 0.3268, 0, 0.9383], ["S", "2a", 0.3329, 0, 0.3328], ["S", "2a", 0.5295, 0, 0.7109], ["S", "2a", 0.6428, 0, 0.3449], ["S", "2a", 0.8248, 0, 0.9392], ["S", "2a", 0.8336, 0, 0.3309], ["S", "4b", 0.1666, 0.2497, 0.6653], ["S", "4b", 0.1701, 0.2506, 0.0582], ["S", "4b", 0.3595, 0.2498, 0.658], ["S", "4b", 0.4702, 0.2486, 0.2794]], "relaxed_in": "r²SCAN", "starting_structure": "a guess, made by putting other elements into another crystal's structure, and relaxing or resizing it with learned potentials"}, "values": {"plasma_frequency_eV": 1.37, "rms_fermi_velocity_1e5_m_per_s": 3.52, "resistivity_times_mean_free_path_1e-16_ohm_m2": 104, "lowest_plasma_frequency_eV": 0.42, "highest_plasma_frequency_eV": 2.28, "resistivity_times_mean_free_path_along_best_axis_1e-16_ohm_m2": 39.1, "resistivity_times_mean_free_path_along_worst_axis_1e-16_ohm_m2": 795}, "ground_state": {"method": "r²SCAN", "program": "dft", "energy_above_hull_meV_per_atom": 29, "magnetic_order": "none"}, "notes_on_the_results": {"notes": ["The plasma frequency is 2.28 eV along b, 0.50 at 10° from the normal to the ab plane and 0.42 at 10° from a, with a root mean square of 1.37. On their own k-mesh, these sums have 0.11 states per eV and atom at the Fermi level.", "The resistivity times λ is 39.1 × 10⁻¹⁶ Ω m² along b, 481 at 10° from c and 795 at 10° from the normal to the bc plane, with a harmonic mean of 104.", "These figures aren't quite converged: between the two densest k-meshes that were used, the lowest, the middle and the highest plasma frequency differ by 0.02, 0.02 and 0.08 eV, and their root mean square by 4%.", "Its free electrons move almost only along one direction. Such a metal often opens a gap by a Peierls distortion, which needs a larger cell or less symmetry than the relaxation allows.", "In this method it has few carriers, whose number rests on a slight overlap of the bands, so these figures are only rough.", "The remaining notes are on the crystal's structure and ground state.", "The ground state's bands, in r²SCAN, touch or overlap only slightly, and that functional can close a real gap."]}, "run_times": {"this_property": ["r²SCAN single point with band energies, 36 runs (29 atoms, 80 k-points): from 44 s (bands at 112 k-points) to 8.1 min (bands at 974 k-points) on 16 vCPUs, summing to 2.7 h.", "BoltzTraP2, band interpolation and Boltzmann transport, 5 runs (29 atoms): from 4 s (6 bands, 40 irreducible k-points) to 43 s (7 bands, 2,240 irreducible k-points) on 4 vCPUs (AMD EPYC), summing to 66 s.", "BoltzTraP2, band interpolation and Boltzmann transport, 2 runs (29 atoms, 7 bands): 1.8 min (6,582 irreducible k-points) and 14 min (15,594 irreducible k-points) on 32 vCPUs (Intel Xeon).", "Together these used 51 vCPU-hours."]}}